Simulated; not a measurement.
{"property": "local vibrational modes of a defect", "host": "α-Al₂O₃", "formula": "Al2O3", "defect": "an interstitial H paired with an interstitial O", "symbol": "H_i–O_i", "charge": "-1", "space_group_of_the_host": "R-3c", "series": ["Local modes of an interstitial H paired with another defect, in α-Al₂O₃", "Local modes of H_i–O_i in α-Al₂O₃, by charge", "Local modes of H_i–O_i(-1) across hosts"], "method": "Every value is calculated by DFT, and not measured, in the plane-wave PAW program VASP 6.6.1, and is in the meta-GGA r²SCAN unless it's under another method's name. The cell has 190 sites, on the lattice of r²SCAN in our DFT code, with one mean-value k-point, a cutoff of 500 eV and the PAW files Al, H_GW and O_GW_new. Its charge has a uniform background, and its forces no correction for that. Each run began with a rough one in PBEsol, from neutral atoms, whose mismatch in charge can set off a BRMIX warning there. The form and spin that it starts from were the lowest at this charge in HSE06, in a search of many sites, shapes and spins in our DFT code, on an earlier build, in which this charge is stable for some Fermi levels. That leaves out states whose carrier spreads into the host's bands. Such a search misses a lower form in about 4% of cases. r²SCAN relaxed that start, and moved each light atom (H#2 and O#1) by ±0.02 Å along three axes. The other force constants began as the perfect supercell's in r²SCAN, with guessed springs for new bonds. Those that a local mode needs were then calculated, by further moves along it, until at least 95% of it lay along calculated moves. That analysis is by our own code. To compare methods, r²SCAN, the screened hybrid HSE06 and the GGAs PBEsol and RPBE were each set to relax the defect in a cell of 80 sites with one k-point, and to move it there along the highest of those modes, up to three (only the highest of a degenerate set), allowing for a small change in their shape. All keep that one lattice. Each method's own would change its values. A stretch's anharmonic levels solve Schrödinger's equation on r²SCAN's curve along that mode alone. That leaves out its coupling to bends, rotation and the neighbours' own motion, which matters most for H between two atoms or in a strong hydrogen bond. There is no dispersion term, spin–orbit coupling, temperature or zero-point expansion of the lattice.", "lab_check": "For modes of H, r²SCAN passed a check against 43 measured lines, mostly stretches, in Si, Ge, III–V and II–VI compounds and oxides. Taking the anharmonic fundamental where one is given, it was 3.3% off on average and 12% at worst, and its changes between defects in one host were 15% off, with the right sign in all 61 that were over 3%. Ten of those stretches have only a harmonic value, which was 5% too high on average. With the same anharmonic shifts, HSE06 was about 4% off (mostly too high), PBEsol 6% (mostly too low) and RPBE 3%. For modes of heavier atoms, r²SCAN passed a check against 45 measured lines in semiconductors, with none in an oxide. It found no mode for one. Its harmonic values of the rest were 2.0% off on average and 9% at worst, and its changes between defects in one host were 8% off, with the right sign in 269 of the 270 that were over 3%. HSE06 was about 2% off, and PBEsol and RPBE 3 to 4% too low. Over both H and heavier atoms, 45 isotope shifts were 4.6% off. Most of the measured lines were read in abstracts, reviews and tables, and no mode in a gap of the host's bands was among them.", "known_error": "Most defects' modes in such crystals differ by under 3% between this cell and a smaller one. But among those for which the smaller was given up, as here, they differed by up to 15%, and no cell larger than this one was tried. Harder PAW files at 950 eV changed 115 defects' modes by 0.5% on average and 7% at most. Moving every atom changed three defects' by at most 0.2%. A mode near a band's edge can count as local in one cell and not in another, and one can be missed if it's weakly localised, above all in a gap, or if it lies mostly on a displaced neighbour. Under 1,000 cm⁻¹ HSE06's values, which come from its forces, are now and then rough. ", "definitions": "A local mode here lies outside the perfect crystal's phonon bands (over 1% above their top, or in a gap and 2.5% clear of them), and has at least 30% of its kinetic energy on the light atoms and their neighbours. The defect's other atoms may have modes of their own, which are given apart, and only where they were calculated and lie over 2% above the bands. The point group is that of the atoms within about 3 Å of the defect, to 0.05 Å. Modes that it makes degenerate are given as one, at their mean, since the cell's shape and its k-points can split them, and can lower the point group too. Wavenumbers are harmonic unless they're called anharmonic, and are for each element's commonest isotope. Whether a mode shows in infrared absorption or Raman scattering isn't calculated. A light atom's force constants and own wavenumbers are with every other atom held, along its three principal axes, and aren't lines of a spectrum. Its quartiles are those of the wavenumbers among which its kinetic energy along that axis is shared once all atoms move. Inside the host's bands these are rough, since they rest mostly on the perfect crystal's force constants, and are no sharp lines. A small v is a vacancy.", "notes": ["A smaller cell, of 80 sites, was tried first and given up. A light atom's bond came out 0.6% off the search's."], "structure_in_r²SCAN": {"shape": "One O lies between the sites, with 4 Al at 1.82 to 1.99 Å and 3 O at 2.08 to 2.23 Å. One H lies between the sites, with 1 O at 0.99 Å. Those two atoms are 2.83 Å apart. Of the host's other atoms, these have drawn apart: Al–O from 1.97 to 2.80 Å.", "point_group": "C1", "atoms_Å": {"O#1": "0.000 0.000 0.000", "H#2": "-0.600 1.135 2.518", "O#3": "0.071 1.050 1.789", "Al#4": "-0.482 -0.772 1.577", "Al#5": "1.761 0.500 -0.377", "Al#6": "-0.503 -0.654 -1.687", "Al#7": "-0.584 1.886 0.215", "O#8": "1.320 -1.037 -1.328", "O#9": "-1.588 0.847 -1.317", "O#10": "-1.473 0.610 3.461", "O#11": "1.123 2.186 3.428", "Al#12": "1.799 -2.198 -2.557"}, "largest_force_left_eV/Å": 0.003}, "electrons_in_r²SCAN": {"net_spin_μB": 0, "least_gap_within_one_spin_at_the_k_point_eV": 6.15, "energies_of_other_net_spins_above_it_unrelaxed_with_80_sites_and_one_k_point_eV": {"2 μB": 7.05}}, "top_of_the_host's_phonon_bands_in_r²SCAN": "877 cm⁻¹, from the force constants of a perfect cell of 190 sites. Those lack the long-range field of the longest longitudinal optical waves, which may lie higher, or in a gap. Without that field a gap among the optical bands can also close, and a mode in it then isn't listed.", "local_modes": [{"r²SCAN_wavenumber_cm⁻¹": 3038, "degeneracy": 1, "lies": "246% above the host's phonon bands", "motion": "It mainly stretches O#3–H#2.", "shares_of_its_kinetic_energy": {"H#2": 0.94, "O#3": 0.05}, "moves_for_a_longest_of_1": {"H#2": "-0.59 0.26 0.77", "O#3": "0.04 -0.01 -0.05"}, "changes_of_bonds_with_those_moves": {"H#2–O#3": 1.04}, "direction_of_H#2's_move": "40° from the c axis", "isotopes_in_r²SCAN": [{"change": "D in place of H at H#2", "wavenumber_cm⁻¹": 2213, "shift_cm⁻¹": -825.5, "ratio_of_H's_to_D's": 1.373}, {"change": "¹⁸O in place of ¹⁶O at O#3", "wavenumber_cm⁻¹": 3029, "shift_cm⁻¹": -9.2}], "anharmonic_in_r²SCAN": {"fundamental_cm⁻¹": "not given, as the stretch pulls on the neighbours too hard for one coordinate to describe it, which makes its harmonic value rough too", "change_in_O#3–H#2_in_Å_and_energy_in_eV": ["-0.270 2.766", "-0.135 0.447", "0.000 0.000", "0.135 0.216", "0.270 0.641", "0.405 1.135", "0.540 1.698"]}, "by_method_with_80_sites_and_one_k_point_cm⁻¹": {"r²SCAN": 2961, "HSE06": 3019, "PBEsol": 2711, "RPBE": 2877}, "methods'_range_as_%_of_their_mean": 10.7}, {"r²SCAN_wavenumber_cm⁻¹": 1270, "degeneracy": 1, "lies": "45% above the host's phonon bands", "motion": "H#2 moves across its bond to O#3: a bend, or wag.", "shares_of_its_kinetic_energy": {"H#2": 0.91, "O#3": 0.03}, "moves_for_a_longest_of_1": {"H#2": "-0.78 -0.19 -0.60"}, "changes_of_bonds_with_those_moves": {"H#2–O#3": 0.11}, "direction_of_H#2's_move": "53° from the c axis", "isotopes_in_r²SCAN": [{"change": "D in place of H at H#2", "no_value": "It then mixes with other modes, or no longer counts as local."}, {"change": "¹⁸O in place of ¹⁶O at O#3", "wavenumber_cm⁻¹": 1268, "shift_cm⁻¹": -2.4}], "by_method_with_80_sites_and_one_k_point_cm⁻¹": {"r²SCAN": 1287, "HSE06": 1293, "PBEsol": 1269, "RPBE": 1256}, "methods'_range_as_%_of_their_mean": 2.9}, {"r²SCAN_wavenumber_cm⁻¹": 1054, "degeneracy": 1, "lies": "20% above the host's phonon bands", "motion": "It's shared by O#1 and H#2.", "shares_of_its_kinetic_energy": {"H#2": 0.51, "O#3": 0.2, "O#1": 0.15, "O#8": 0.05}, "moves_for_a_longest_of_1": {"O#1": "0.02 -0.05 -0.12", "H#2": "-0.12 0.96 -0.27", "O#3": "0.02 -0.01 0.16", "O#8": "-0.04 0.05 0.04"}, "changes_of_bonds_with_those_moves": {"H#2–O#3": -0.13, "O#1–Al#6": -0.13, "O#1–O#3": 0.26, "O#1–O#8": -0.19}, "direction_of_H#2's_move": "74° from the c axis", "isotopes_in_r²SCAN": [{"change": "D in place of H at H#2", "no_value": "It then mixes with other modes, or no longer counts as local."}, {"change": "¹⁸O in place of ¹⁶O at O#1", "wavenumber_cm⁻¹": 1047, "shift_cm⁻¹": -6.8}, {"change": "¹⁸O in place of ¹⁶O at O#3", "wavenumber_cm⁻¹": 1043, "shift_cm⁻¹": -11.0}], "by_method_with_80_sites_and_one_k_point_cm⁻¹": {"r²SCAN": 1064, "HSE06": 1076, "PBEsol": 1054, "RPBE": 1035}, "methods'_range_as_%_of_their_mean": 3.8}, {"r²SCAN_wavenumber_cm⁻¹": 1004, "degeneracy": 1, "lies": "14% above the host's phonon bands", "shares_of_its_kinetic_energy": {"O#8": 0.49, "O#1": 0.18, "H#2": 0.14, "Al#12": 0.07}, "moves_for_a_longest_of_1": {"O#1": "-0.16 0.08 0.23", "H#2": "0.07 0.97 -0.23", "O#3": "-0.01 -0.09 0.02", "Al#4": "0.03 0.00 -0.06", "O#8": "0.20 -0.32 -0.29", "Al#12": "-0.04 0.10 0.08"}, "changes_of_bonds_with_those_moves": {"H#2–O#3": -0.15, "O#1–Al#4": -0.27, "O#1–Al#5": 0.18, "O#1–Al#6": 0.19, "O#1–Al#7": -0.17, "O#1–O#3": -0.26, "O#1–O#8": 0.74}, "isotopes_in_r²SCAN": [{"change": "D in place of H at H#2", "no_value": "It then mixes with other modes, or no longer counts as local."}, {"change": "¹⁸O in place of ¹⁶O at O#1", "wavenumber_cm⁻¹": 994, "shift_cm⁻¹": -10.5}, {"change": "¹⁸O in place of ¹⁶O at O#8", "wavenumber_cm⁻¹": 978, "shift_cm⁻¹": -26.3}]}, {"r²SCAN_wavenumber_cm⁻¹": 902, "degeneracy": 1, "lies": "3% above the host's phonon bands, but so near them that the longest longitudinal optical waves, which the cell lacks, may reach it", "shares_of_its_kinetic_energy": {"O#3": 0.17, "O#1": 0.16, "O#8": 0.12, "O#11": 0.09, "H#2": 0.06, "O#9": 0.03, "Al#12": 0.03}, "moves_for_a_longest_of_1": {"O#1": "-0.03 -0.05 -0.41", "H#2": "-0.25 -0.90 0.36", "O#3": "0.09 0.25 0.35", "Al#4": "-0.07 -0.01 0.08", "Al#5": "-0.01 0.04 0.03", "Al#6": "-0.04 0.04 0.06", "O#8": "0.10 -0.25 -0.24", "O#9": "0.16 -0.06 -0.02", "O#10": "0.07 0.07 -0.05", "O#11": "-0.08 -0.19 -0.23", "Al#12": "-0.05 0.10 0.07"}, "changes_of_bonds_with_those_moves": {"H#2–O#3": 0.14, "O#1–Al#4": 0.42, "O#1–Al#6": -0.45, "O#1–O#3": 0.81, "O#1–O#9": -0.38}, "isotopes_in_r²SCAN": [{"change": "D in place of H at H#2", "no_value": "It then mixes with other modes, or no longer counts as local."}, {"change": "¹⁸O in place of ¹⁶O at O#1", "wavenumber_cm⁻¹": 895, "shift_cm⁻¹": -7.0}]}], "light_atoms_in_r²SCAN": [{"atom": "H#2", "neighbours_Å": {"O#3": 0.994}, "nearest_N_O_or_F_that_it_faces": "O#10, at 1.39 Å from it and 2.32 Å from O#3, with an angle of 153° at the H", "principal_axes": [{"axis": "-0.59 0.26 0.77", "force_constant_eV/Å²": 32.3, "own_wavenumber_cm⁻¹": 2954, "quartiles_cm⁻¹": [3040, 3040, 3040]}, {"axis": "0.81 0.14 0.57", "force_constant_eV/Å²": 5.59, "own_wavenumber_cm⁻¹": 1228, "quartiles_cm⁻¹": [1270, 1270, 1270]}, {"axis": "-0.04 -0.95 0.30", "force_constant_eV/Å²": 3.14, "own_wavenumber_cm⁻¹": 920, "quartiles_cm⁻¹": [760, 1000, 1050]}], "harmonic_zero_point_energy_saved_by_D_meV": 90}, {"atom": "O#1", "neighbours_Å": {"Al#4": 1.821, "Al#5": 1.869, "Al#6": 1.879, "Al#7": 1.986, "O#3": 2.075, "O#8": 2.14, "O#9": 2.23}, "principal_axes": [{"axis": "-0.22 0.26 0.94", "force_constant_eV/Å²": 39.1, "own_wavenumber_cm⁻¹": 816, "quartiles_cm⁻¹": [600, 860, 1000]}, {"axis": "0.92 -0.27 0.29", "force_constant_eV/Å²": 21.6, "own_wavenumber_cm⁻¹": 606, "quartiles_cm⁻¹": [380, 580, 760]}, {"axis": "-0.33 -0.93 0.17", "force_constant_eV/Å²": 17.9, "own_wavenumber_cm⁻¹": 551, "quartiles_cm⁻¹": [360, 520, 680]}]}], "bonds_by_method_with_80_sites_and_one_k_point_Å": {"H#2–O#3": {"r²SCAN": 0.999, "HSE06": 0.995, "PBEsol": 1.026, "RPBE": 1.007}, "H#2···O#10": {"r²SCAN": 1.366, "HSE06": 1.363, "PBEsol": 1.331, "RPBE": 1.363}, "mean from O#1 to Al#4, Al#5 and Al#6": {"r²SCAN": 1.863, "HSE06": 1.861, "PBEsol": 1.872, "RPBE": 1.875}}, "host_crystal": {"primitive_cell_Å": ["-4.7596 0.0000 0.0000", "2.3798 -4.1219 0.0000", "-2.3798 1.3740 4.3321"], "supercell_matrices": {"190 sites": [[-2, -3, -1], [0, 2, -1], [3, 0, -1]], "80 sites": [[-2, -2, 0], [-2, 0, 0], [0, 0, -2]]}}, "run_times": ["r²SCAN relaxation, force constants and local modes, in VASP, in the small cell (82 atoms): 2,733 s on 16 vCPUs (AMD EPYC).", "r²SCAN relaxation, force constants and local modes, in VASP, in the main cell (192 atoms): 6,158 s on 32 vCPUs (AMD EPYC).", "r²SCAN relaxation and displacements, in VASP, in the small cell (82 atoms): 1,286 s on 16 vCPUs (AMD EPYC).", "HSE06 relaxation and displacements, in VASP, in the small cell (82 atoms): 1,501 s on 16 vCPUs (AMD EPYC).", "PBEsol relaxation and displacements, in VASP, in the small cell (82 atoms): 379 s on 16 vCPUs (AMD EPYC).", "RPBE relaxation and displacements, in VASP, in the small cell (82 atoms): 444 s on 16 vCPUs (AMD EPYC).", "r²SCAN single point at another spin, in VASP, in the small cell (82 atoms): 150 s on 16 vCPUs (AMD EPYC)."]}